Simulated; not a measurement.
{"series": "Adsorption of NHx on TiN(111), with a full layer of F in the places of the next N", "what_changes": "the number of H", "about": "These values are gathered from the members' own records, and the series may have further members that aren't given here. A pair of members is compared in the methods that have both. The methods disagree on it if two put it in opposite orders, each by more than any stated margin, and it's otherwise too close to tell if one is within that margin. Signs are counted likewise. A percentage is null where the mean size is within the margin. Agreement between methods doesn't show that they're right.", "quantities": [{"quantity": "adsorption energy, in eV", "methods_and_checks": ["Plane-wave PAW DFT, with one adsorbate in a periodic slab's cell. A learned potential proposed the poses, r²SCAN+rVV10 relaxed the best, and the other functionals took its lowest structure, which they relaxed again on metals and left as it was elsewhere, so another form may be lower in them. Each value is for the lowest structure found in which the adsorbate stays whole, counted from the clean slab and the free adsorbate, and is negative for binding. A member that reacted in every start, or in effect in its lowest structure, is missing. Reactions weren't searched for and no barrier was calculated, so a member with no remark on a lower product may be only metastable too. Members can also differ in their cell, as each one's coverage shows, and unlike surfaces in their slab's thickness and in how fully they're ended."], "members": [{"member": "N", "note": "1.1 per nm²; N bonded to the surface's Ti at 1.74 Å, with 3 Ti–N and 2 Ti–F bonds of the slab opened; its class is unchecked against measurements", "r²SCAN+rVV10": -5.28, "rev-vdW-DF2": -5.38, "vdW-DF2": -6.13, "RPBE": -5.53}, {"member": "NH2", "note": "1.1 per nm²; N bonded to the surface's Ti at 2.15 Å, with 6 Ti–F bonds of the slab opened; its class is unchecked against measurements", "r²SCAN+rVV10": -2.08, "rev-vdW-DF2": -1.9, "vdW-DF2": -1.61, "RPBE": -1.18}, {"member": "NH3", "note": "1.1 per nm²; no bond to the surface; its class is unchecked against measurements", "r²SCAN+rVV10": -0.16, "rev-vdW-DF2": -0.12, "vdW-DF2": -0.15}], "agreement": {"margin": 0.05, "all methods": {"on_each_member's_sign": {"agree": 3, "disagree": 0}, "on_each_pair's_order": {"agree": 3, "disagree": 0}}, "rev-vdW-DF2 against r²SCAN+rVV10": {"on_each_member's_sign": {"agree": 3, "disagree": 0}, "on_each_pair's_order": {"agree": 3, "disagree": 0}, "mean_difference": 0.04, "mean_absolute_difference_as_percent_of_the_mean_size": 4.3, "mean_absolute_difference_in_changes_between_members_as_percent_of_their_mean_size": 5.5}, "vdW-DF2 against r²SCAN+rVV10": {"on_each_member's_sign": {"agree": 3, "disagree": 0}, "on_each_pair's_order": {"agree": 3, "disagree": 0}, "mean_difference": -0.123, "mean_absolute_difference_as_percent_of_the_mean_size": 17.7, "mean_absolute_difference_in_changes_between_members_as_percent_of_their_mean_size": 25.8}, "RPBE against r²SCAN+rVV10": {"on_each_member's_sign": {"agree": 2, "disagree": 0}, "on_each_pair's_order": {"agree": 1, "disagree": 0}, "mean_difference": 0.325, "mean_absolute_difference_as_percent_of_the_mean_size": 15.6, "mean_absolute_difference_in_changes_between_members_as_percent_of_their_mean_size": 35.9}}}]}